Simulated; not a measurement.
{"step": "cyclo[C(CH2CH3)(SiH2)CHCHCHCH]* → (EtCp)* + SiH2*", "abbreviations": {"EtCp": "ethylcyclopentadienyl, C7H9"}, "face": "IrSi(011)", "method": "r²SCAN+rVV10 single points in two plane-wave PAW programs, our DFT code and VASP 6.6.1 (at 600 eV, mostly on its GW or hard potentials, with real-space projectors and from a rough start in RPBE), on a saddle and the minima on its two sides, as rev-vdW-DF2 made them from a learned potential's path. They share the slab of 96 atoms, the k-mesh and the smearing. Both values are without spin, so that they can be compared. rev-vdW-DF2 found no moment at the saddle, though r²SCAN may have a lower, magnetic state. The minima needn't be the lowest states of the reactants and products, and a star marks what is adsorbed. This tests the programs, and says nothing of the functional's own error.", "bonded": {"before": "Si to 2 Ir; C to 1 Si (×2); C to 1 Ir (×2)", "top": "Si to 2 Ir; C to 1 Si (×2); C to 1 Ir (×2)", "after": "Si to 2 Ir; C to 1 Si; C to 1 Ir"}, "top_above_the_minimum_before_it_eV": {"our DFT code": 1.046, "VASP": 1.051, "difference": "0.005 eV, 0.5% of their mean size"}, "top_above_the_minimum_after_it_eV": {"our DFT code": 0.804, "VASP": 0.8, "difference": "0.004 eV, 0.5% of their mean size"}, "run_times": ["r²SCAN+rVV10 single point on a slab in our DFT code, with a search for lower electronic states, 3 runs (115 atoms): 164 to 385 s each on 16 vCPUs (AMD EPYC, Intel Xeon)."]}